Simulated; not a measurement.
{"property": "binding of a point defect to a dislocation", "host": "Al", "host_structure": "fcc", "dislocation": "1/2⟨110⟩ 60° dislocation", "burgers_vector": "1/2⟨110⟩, 2.84 Å long", "line": "⟨110⟩", "glide_plane": "{111}", "defect": "P in place of Al", "series": ["Substitutes for Al, and its vacancy, at the 1/2⟨110⟩ 60° dislocation in Al, by defect", "P in place of Al at the dislocations of Al, by dislocation", "Substitutional P at the 1/2⟨110⟩ 60° dislocation in fcc elements, by host"], "definition": "The defect's energy in the perfect crystal less that at its best place found at the core, each over the same cell without it, so that a positive value means attraction. The defect is defined by the atoms added and removed, and may take any shape.", "cell": "A periodic cell of 630 atoms, 8.5 Å long along the line, has two straight dislocations of opposite sign. Each lies 24 Å from the nearest other, and the cell was strained to cancel its mean normal stresses across the line, which leaves shear stresses of up to 0.4 GPa. Like dislocations repeat every 43 Å on a glide plane, which makes a split or spread core narrower than a lone one. One dislocation takes the defect.", "method": "Plane-wave PAW DFT in our DFT code, at 0 K, with no vibrations or spin–orbit coupling. Every run has a cutoff of 330 eV (the middle of its fade, and below the program's default for many elements) and Gaussian smearing of 0.25 eV. PBEsol relaxed the structures, at its own lattice. The values in r²SCAN and RPBE are single points on those, scaled to each one's own volume. Each supercell's energy follows our DFT code's search for lower electronic states, magnetic ones included. The reference is a perfect supercell of 243 atoms with the same length along the line. Forces are under 0.02 eV/Å, with the atoms over 11 Å across the line from the defect held, on a 1×1×2 k-mesh that is shifted by a quarter step. Half-shifted meshes of 2×2×7 and 3×3×7 in the two cells, run from the same moments with no new search, change PBEsol's binding by -0.01 eV, which is added to each method's value. They also decide between places within 0.08 eV.", "search": "At the core the learned potential PET-MAD made 39 relaxations, from unlike sites and from random leaps. DFT relaxed 6 structures: the lowest of those and some sites picked for their strain or bonding. The perfect crystal was searched likewise, with 2 in DFT.", "known_errors": "This kind of calculation narrowly missed its check against measurements. r²SCAN gave 9 of 13 bindings within a factor of 1.5 (median error 18%), while H in Al, N in Fe, O in Ta and Ag in Al were 36 to 70% too weak. Differences between like cases had 13 of 16 signs right, but a median error of 53%, where 50% was allowed. That covers only the hosts Al, Fe, Ni, Cu, Ag, Ta and W. In a test with embedded-atom potentials, this cell bound a vacancy 15% more strongly in Al and 26% more strongly in Cu than a cell over twice as wide. In 5 DFT repeats, a line at least half as long again changed the binding by 0.015 eV (3%) on average. In 11 random cases, a search twice as wide and from another seed changed none by over 0.03 eV (3%). On nine bindings in Al, Cu, Mo and W, eight of them in smaller cells, r²SCAN in VASP differed by 0.012 eV (2%) on average, and by at most 0.035 eV (9%). On 27 in Al, Nb and Ta it differed by 0.029 eV (4%) on average, and most for Fe, whose moments differed too: by 0.12 eV (14%) in Ta, and by 0.23 eV in Nb, where our DFT code found no binding. In 58 tests of r²SCAN, PBEsol and RPBE on small cells, these settings gave forces within 0.5% of those at 600 eV with the default cores.", "binding_energy_eV": {"PBEsol": 0.27, "r²SCAN": 0.41, "RPBE": 0.34}, "agreement": "All find attraction. They span 0.14 eV, or 41% of their mean size.", "by_place": {"about": "PBEsol's binding at each unlike place that it relaxed, on the relaxations' mesh, plus the finer meshes' change of the best place's binding. So the other rows can be 0.1 eV off.", "columns": ["x from the core's middle (Å)", "y", "the clean site's volume (% over the crystal's)", "nearest atoms", "binding (eV)"], "rows": [[2.5, 1.7, 6.3, "6 Al at 2.43–2.73 Å", 0.27], [-2.6, -1.1, -2.3, "11 Al at 2.61–2.98 Å", 0.27], [-0.2, 1.7, 7.1, "6 Al at 2.44–2.71 Å", 0.23], [-2.7, 1.7, 8.2, "6 Al at 2.47–2.69 Å", 0.15], [-2.0, -3.5, -2.6, "12 Al at 2.66–3.01 Å", 0.11], [6.1, -12.6, -0.1, "12 Al at 2.72–2.95 Å", 0.03, "between the dislocations"]]}, "structures_in_PBEsol": {"about": "Of the main states. Atoms are given in Å from the guest, with z along the line, and at the core y normal to {111}. The crystal's nearest neighbours are 2.84 Å apart. A Löwdin charge depends on its basis, and suits only a comparison of the two places.", "clean_core": {"atoms_unlike_the_crystal's_by_common_neighbour_analysis_in_2.84_ang_of_line": {"hcp": 4, "other": 4}}, "at_the_core": {"ang_from_the_core's_middle": 3.0, "side": "away from the extra half-plane (stretched)", "clean_site's_Voronoi_volume_percent_over_the_crystal's": 6.3, "nearest_atoms": "6 Al at 2.43–2.73 Å", "ang_off_its_site": 0.74, "host_atoms_that_moved_over_0.3_bonds": 0, "Lowdin_charge_e": -0.11, "moment_added_to_the_cell_muB": 0.0, "atoms": ["P 0.00 0.00 0.00", "Al -0.72 1.99 1.21", "Al -2.48 -0.31 0.65", "Al -0.42 -2.51 0.43", "Al 0.58 -0.29 2.51", "Al -0.65 1.88 -1.72", "Al 1.98 1.87 -0.13", "Al 0.54 -0.34 -3.06", "Al -2.31 -0.35 -2.21", "Al 1.89 -2.61 -1.11", "Al 3.17 -0.26 1.34", "Al 3.14 -0.25 -1.49", "Al -0.46 -2.73 -2.40", "Al 1.92 -2.67 1.72", "Al -3.32 1.95 -0.59", "Al 2.08 2.00 2.70", "Al -2.76 -2.71 -0.89", "Al 2.04 1.97 -2.97", "Al -2.24 -0.32 3.47"]}, "in_the_perfect_crystal": {"nearest_atoms": "12 Al at 2.74–2.92 Å", "ang_off_its_site": 0.1, "host_atoms_that_moved_over_0.3_bonds": 0, "Lowdin_charge_e": -0.02, "moment_added_to_the_cell_muB": 0.0, "atoms": ["P 0.00 0.00 0.00", "Al 2.35 -0.05 1.41", "Al 1.54 2.27 -0.01", "Al 2.34 -0.05 -1.43", "Al -0.89 2.25 1.40", "Al -0.90 2.25 -1.43", "Al 0.71 -2.34 1.39", "Al -0.09 -0.05 2.83", "Al 0.71 -2.34 -1.42", "Al -0.09 -0.04 -2.85", "Al -2.52 -0.05 1.39", "Al -2.52 -0.05 -1.43", "Al -1.72 -2.36 -0.02", "Al 1.54 2.26 2.82", "Al 3.17 -2.35 -0.01", "Al 1.54 2.26 -2.85", "Al -3.35 2.26 -0.02", "Al -1.72 -2.35 2.82", "Al -1.72 -2.35 -2.85"]}}, "run_times": ["PBEsol relaxation of the host alone in the dipole's cell, with a search for lower electronic states, in our DFT code (630 atoms): 513 s on 32 vCPUs (AMD EPYC).", "a search of a defect's sites and shapes, with the learned potential PET-MAD, 2 runs (243 to 630 atoms): 148 to 351 s each on 16 vCPUs (AMD EPYC).", "PBEsol relaxation of the defect in the dipole's cell, with a search for lower electronic states, in our DFT code, 6 runs (630 atoms): 33 to 40 s each on one H100.", "PBEsol single point of the host alone in the dipole's cell, on a finer mesh, in our DFT code (630 atoms): 22 s on one H100.", "PBEsol single point of the defect in the dipole's cell, on a finer mesh, in our DFT code, 3 runs (630 atoms): 24 to 29 s each on one H100.", "r²SCAN single point of the defect in the dipole's cell, with a search for lower electronic states, in our DFT code (630 atoms): 34 s on one H100.", "r²SCAN single point of the host alone in the dipole's cell, with a search for lower electronic states, in our DFT code (630 atoms): 591 s on 32 vCPUs (AMD EPYC).", "RPBE single point of the defect in the dipole's cell, with a search for lower electronic states, in our DFT code (630 atoms): 33 s on one H100.", "RPBE single point of the host alone in the dipole's cell, with a search for lower electronic states, in our DFT code (630 atoms): 409 s on 32 vCPUs (AMD EPYC).", "PBEsol relaxation of the host alone in the perfect supercell, with a search for lower electronic states, in our DFT code (243 atoms): 136 s on 8 vCPUs (AMD EPYC).", "PBEsol relaxation of the defect in the perfect supercell, with a search for lower electronic states, in our DFT code, 2 runs (243 atoms): 15 to 16 s each on one H100.", "PBEsol single point of the host alone in the perfect supercell, on a finer mesh, in our DFT code (243 atoms): 67 s on 32 vCPUs (AMD EPYC).", "PBEsol single point of the defect in the perfect supercell, on a finer mesh, in our DFT code (243 atoms): 11 s on one H100.", "r²SCAN single point of the defect in the perfect supercell, with a search for lower electronic states, in our DFT code (243 atoms): 11 s on one H100.", "r²SCAN single point of the host alone in the perfect supercell, with a search for lower electronic states, in our DFT code (243 atoms): 176 s on 8 vCPUs (AMD EPYC).", "RPBE single point of the defect in the perfect supercell, with a search for lower electronic states, in our DFT code (243 atoms): 10 s on one H100.", "RPBE single point of the host alone in the perfect supercell, with a search for lower electronic states, in our DFT code (243 atoms): 156 s on 8 vCPUs (AMD EPYC)."]}